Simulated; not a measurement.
{"formula": "CmSeCl", "space_group": "Pnma", "property": "magnetic ordering temperature, exchange couplings and magnons", "method": {"name": "r²SCAN fit to collinear orders' energies, with a classical Monte Carlo", "program": "The DFT code and UppASD 6.0.2", "known_error": "Our tests had too few crystals with such spins to give its error."}, "notes": ["These values belong to the calculated collinear order, which may well not be the real one, and another order would have others.", "The couplings are from the energies of collinear orders, with the relaxed crystal held. 23 runs were made, in cells of up to 24 atoms. The k-meshes have 16 to 32 points.", "The Curie–Weiss temperature is much rougher than an ordering temperature, and can have the wrong sign where couplings compete.", "With the same couplings, quantum spins S would have mean-field and Curie–Weiss temperatures (S + 1)/S times as large as these classical ones.", "The remaining notes are on the crystal's structure and ground state.", "Nearly all the compounds of Cm from which the hull is built are copies of like elements' compounds, so a missing competing phase is likelier than usual.", "The gap in r²SCAN is typically 20 to 30% too narrow, by our tests.", "With spin–orbit coupling a gap in r²SCAN is usually too narrow, so it needn't be nearer the real one than the gap without.", "r²SCAN can choose the wrong magnetic order, or give one to a crystal that really has none."], "caution": "Some of these results are doubtful; see the notes after them.", "structure": {"cell": {"a": 7.493, "b": 4.221, "c": 8.955}, "sites": [["Cm", "4c", 0.2414, 0.25, 0.1337], ["Se", "4c", 0.0398, 0.25, 0.8311], ["Cl", "4c", 0.1367, 0.25, 0.4406]], "relaxed_in": "r²SCAN", "starting_structure": "a guess, made by putting other elements into another crystal's structure, with its cell estimated from like compounds, by learned potentials and a fit to DFT's volumes"}, "values": {"neel_temperature_K": null}, "ground_state": {"method": "r²SCAN", "program": "dft", "energy_above_hull_meV_per_atom": 29, "magnetic_order": "antiferromagnetic"}, "notes_on_the_results": {"notes": ["Because of the f moments of Cm, none of the figures below is given as a value.", "They are fitted to E = −Σ J e·e over pairs of unit vectors, so a positive J favours parallel spins. There are 7 couplings, out to 7.5 Å, which take in those of longer bonds. Of the couplings, 1 is too small to tell from none, and taken as none. The model lacks a coupling between spins two steps apart along a row of neighbours, at 8.4 Å, which no order in a merely doubled cell can show. The fit misses the energies by 0.07 meV per spin, where those energies span 6.8 meV per spin. The spins are Cm 7.0 μB, by the orders' net moments. Spin–orbit coupling is left out, and the functional describes the f moments of Cm badly, so what follows may be far from the truth.", "The chief couplings in meV, each with the first atom's number of such neighbours and how their spins lie: Cm–Cm −1.37 (2 at 4.22 Å, opposed), −1.01 (2 at 4.29 Å, opposed), −0.21 (2 at 4.82 Å, half opposed), +0.75 (4 at 4.95 Å, half opposed), +0.67 (2 at 5.02 Å, half opposed), −0.31 (4 at 6.02 Å, parallel).", "All of one atom's couplings add up to: Cm +3.52 meV. In such a sum each counts as positive where it favours this order. In the model, parallel spins lie 2.8 meV per spin above this order, with the structure held.", "Cooled in UppASD, the model ends in a spiral or canted state, 0.18 meV per spin below this order. That gain is 9.1% of the cooled state's energy. In that state the Cm–Cm pairs at 4.95 Å that are opposed in this order have a mean cosine of +0.34, and the Cm–Cm pairs at 4.95 Å that are parallel in this order have a mean cosine of +0.34.", "In a classical Monte Carlo (UppASD) the cooled state orders at 5.9 K, against 15 K in mean field. That state isn't the collinear order that was calculated. The Curie–Weiss temperature is −8.2 K for these classical spins.", "The remaining notes are on the crystal's structure and ground state.", "Another structure of this formula, one built by analogy with a form of NdSeCl, in space group Pnma too but with its atoms arranged differently, lies 28 meV per atom below the crystal.", "The ground state's band edges weren't searched for again with spin–orbit coupling, so its gap with that may be too wide."]}, "run_times": {"this_property": ["r²SCAN single point, 3 runs (24 atoms, 3×3×3 k-mesh, spin-polarised): 27 to 41 s each on 16 vCPUs (Intel Xeon), summing to 1.7 min.", "r²SCAN single point, 20 runs (spin-polarised): from 52 s (12 atoms, 32 k-points) to 6.1 min (24 atoms, 16 k-points) on 4 vCPUs (Intel Xeon), summing to 55 min.", "UppASD, classical Heisenberg Monte Carlo temperature scan with the model's ground state (8 spins and 64 couplings per cell, supercells of some thousands of spins): 26 s on 16 vCPUs (AMD EPYC).", "Together these used 4.2 vCPU-hours."]}}